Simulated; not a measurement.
{"formula": "PbCeF6", "space_group": "P2/c", "property": "orbital make-up of the electronic states", "method": {"name": "r²SCAN, with Löwdin's projections of the states", "program": "our DFT code", "known_error": "In our tests on 61 crystals, our DFT code and VASP agreed within 0.05 eV on a centre and 1 point on a share nine times in ten, but another choice of orbitals often changes a share by 10 to 60% of itself, and typically moves a centre by 0.1 eV, or by 0.3 for an early metal's d and 0.7 for a metal's p."}, "notes": ["Our DFT code projects the states on free atoms' orbitals, made orthogonal by Löwdin's method, and our own script averages over energy, so counts and shares are approximate.", "A shell's centre is the mean energy of the middle 80% of its filled states, over all its element's atoms, and its marks are the means around their 10% and 90% points. Its count includes its share of the bonds, so a formally empty shell has one too.", "What a shell has below the lowest energy that is counted, as in the 2s bands of N, O and F, is left out, so its count can be short.", "Energies are from the valence-band top, and states are counted down to −12 eV, or −17 for Pb 6s. A shell may have gaps between its marks, so its centre is a mean and needn't be a level. Weight in a distant band can pull a mark far out, and the centre too.", "The shares of the highest filled and the lowest empty state are means over any states that are degenerate with them. Those within 0.3 eV can differ, since a flatter band nearby can outweigh that state.", "The rest of the states lies in shells that aren't named, such as most elements' outer s, or in no orbital, as between the atoms. Most metals' empty p shells aren't projected on, so their neighbours' counts and shares take in part of that weight.", "The d shell of Ce is wide enough to take in part of the neighbours' states, so its weight in the filled states can be too high.", "These states are calculated without spin–orbit coupling, which would split Ce 4f and Pb 6p.", "The remaining notes are on the crystal's structure and ground state.", "With spin–orbit coupling a gap in r²SCAN is usually too narrow, so it needn't be nearer the real one than the gap without."], "caution": "The crystal's structure or ground state is in some doubt; see the notes after the results.", "structure": {"cell": {"a": 6.779, "b": 5.287, "c": 7.879, "beta": 120.69}, "sites": [["Pb", "2e", 0, 0.0216, 0.25], ["Ce", "2f", 0.5, 0.4764, 0.25], ["F", "4g", 0.1939, 0.3134, 0.6944], ["F", "4g", 0.245, 0.1774, 0.0828], ["F", "4g", 0.3791, 0.299, 0.4619]], "relaxed_in": "r²SCAN", "starting_structure": "a guess, made by putting other elements into another crystal's structure, and relaxing or resizing it with learned potentials"}, "values": {"filled_shells": {"Pb 6s": {"electrons_per_atom": 1.9, "centre_eV": -3.88, "lower_mark_eV": -6.0, "upper_mark_eV": -0.3}, "Pb 6p": {"electrons_per_atom": 0.6, "centre_eV": -3.16, "lower_mark_eV": -4.0, "upper_mark_eV": -1.6}, "Ce 5d": {"electrons_per_atom": 1.1, "centre_eV": -3.34, "lower_mark_eV": -4.0, "upper_mark_eV": -2.1}, "Ce 4f": {"electrons_per_atom": 0.8, "centre_eV": -2.19, "lower_mark_eV": -3.3, "upper_mark_eV": -0.8}, "F 2p": {"electrons_per_atom": 5.5, "centre_eV": -2.32, "lower_mark_eV": -3.7, "upper_mark_eV": -1.3}}, "shares_within_0.3_eV_of_the_valence_band_top_percent": {"F 2p": 58, "Pb 6s": 32, "Ce 4f": 4, "Pb 6p": 2, "Ce 5d": 1, "the rest": 3}, "shares_within_0.3_eV_of_the_conduction_band_bottom_percent": {"Ce 4f": 95, "F 2p": 4, "the rest": 1}, "shares_of_the_highest_filled_state_percent": {"F 2p": 62, "Pb 6s": 29, "Ce 4f": 4, "Pb 6p": 2, "the rest": 3}, "shares_of_the_lowest_empty_state_percent": {"Ce 4f": 98, "F 2p": 2}}, "ground_state": {"method": "r²SCAN", "program": "our DFT code", "energy_above_hull_meV_per_atom": 0, "magnetic_order": "none"}, "notes_on_the_results": {"notes": ["The remaining notes are on the crystal's structure and ground state.", "The crystal's relaxation moved far from the starting structure.", "Learned potentials relaxed some other structures of this formula and put them higher, and DFT didn't calculate them, so one may still be lower.", "Spin–orbit coupling narrows the gap in r²SCAN little, if at all. In our tests on such compounds of Pb, Bi or Po, that gap was typically 20 to 30% narrower than HSE06's, which may itself be too wide."]}, "run_times": {"this_property": ["Our DFT code, r²SCAN single point with density of states (16 atoms, 80 k-points, 792-point k-mesh for the density of states): 38 s on 16 vCPUs (Intel Xeon)."]}}